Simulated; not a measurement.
{"formula": "Zr5Mn4Pd", "space_group": "P4/mmm", "property": "plasma frequency and Fermi velocity", "method": {"name": "r²SCAN", "program": "The DFT code and BoltzTraP2 26.3.1", "known_error": "In our tests on 28 metals, its plasma frequencies missed the measured ones by 13% in the median and were mostly too high, most of all in the magnets Fe and FeSn, at 1.7 and 2.6 times the measured."}, "notes": ["BoltzTraP2 interpolated the bands from 1104 irreducible k-points. The sums over the Fermi surface are at 300 K, without spin–orbit coupling. The plasma frequency is Drude's, unscreened. All electrons are taken to have one mean free path λ, which isn't calculated. Correlations that make electrons heavier are left out.", "These are the figures of the magnetic order that is given, and can change much with that order.", "The remaining notes are on the crystal's structure and ground state.", "r²SCAN can give a metal moments that are too large, or that the real one lacks, and can choose the wrong order.", "r²SCAN's large moments on Mn made several metals' volumes over 5% too large in our tests."], "caution": "The crystal's structure or ground state is in some doubt; see the notes after the results.", "values": {"plasma_frequency_eV": 3.39, "rms_fermi_velocity_1e5_m_per_s": 3.51, "resistivity_times_mean_free_path_1e-16_ohm_m2": 16.4, "lowest_plasma_frequency_eV": 1.62, "highest_plasma_frequency_eV": 3.99, "resistivity_times_mean_free_path_along_best_axis_1e-16_ohm_m2": 12.0, "resistivity_times_mean_free_path_along_worst_axis_1e-16_ohm_m2": 62.9}, "structure": {"cell": {"a": 3.121, "c": 19.384}, "sites": [["Zr", "1a", 0, 0, 0], ["Zr", "2g", 0, 0, 0.2037], ["Zr", "2g", 0, 0, 0.4021], ["Mn", "2h", 0.5, 0.5, 0.1002], ["Mn", "2h", 0.5, 0.5, 0.3047], ["Pd", "1d", 0.5, 0.5, 0.5]], "relaxed_in": "r²SCAN", "starting_structure": "a guess, made by putting other elements into a known structure and scaling its cell"}, "ground_state": {"method": "r²SCAN", "program": "dft", "energy_above_hull_meV_per_atom": 106, "magnetic_order": "antiferromagnetic", "kind_of_order_is_decided_in_this_method": false}, "notes_on_the_results": {"notes": ["The plasma frequency is 3.99 eV in the ab plane and 1.62 along c, with a root mean square of 3.39. On their own k-mesh, these sums have 0.67 states per eV and atom at the Fermi level.", "The resistivity times λ is 12.0 × 10⁻¹⁶ Ω m² in the ab plane and 62.9 along c, with a harmonic mean of 16.4.", "The remaining notes are on the crystal's structure and ground state.", "The crystal's relaxation moved far from the starting structure.", "The magnetic order is undecided, since the lowest states are too close to rank with confidence."]}, "run_times": {"this_property": ["r²SCAN single point with band energies, 17 runs (20 atoms, 242 k-points, spin-polarised): from 50 s (bands at 42 k-points) to 2.2 min (bands at 276 k-points) on 16 vCPUs (AMD EPYC), summing to 30 min.", "BoltzTraP2, band interpolation and Boltzmann transport, 5 runs (20 atoms): from 4 s (36 bands, 42 irreducible k-points) to 16 s (40 bands, 1,104 irreducible k-points) on 4 vCPUs (AMD EPYC), summing to 37 s.", "Together these used 8.0 vCPU-hours."]}}